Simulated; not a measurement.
{"series": "Reactions with SiCl2 in the gas: insertion, at a precursor's CH3", "what_changes": "the precursor, which may be a fragment of one or the product of its earlier exchanges, and may never have been made", "about": "These values are gathered from the members' own records, and the series may have further members that aren't given here. A pair of members is compared in the methods that have both. The methods disagree on it if two put it in opposite orders, each by more than any stated margin, and it's otherwise too close to tell if one is within that margin. Signs are counted likewise. A percentage is null where the mean size is within the margin. Agreement between methods doesn't show that they're right.", "quantities": [{"quantity": "the reaction's enthalpy at 298 K, in kJ/mol", "methods_and_checks": ["Single points in def2-TZVPD in PySCF, on ωB97X-D3(BJ) structures (or in a few cases ωB97X-V's) that the learned potential OrbMol-v2 proposed, with harmonic thermal terms. Each is one reaction of free molecules in the gas, which was listed by rule, and the pair may react faster in another way. Against measurements on small molecules, ωB97M-V missed three of our five marks. Its reaction enthalpies are off by 7 kJ/mol on average (8%) in 27 cases with no transition metal, which passed, and by 20 (24%) in 14 with one, which missed. Its 16 rates of abstraction are off threefold on average, which passed. Its 12 other rates are off twentyfold, and their changes between like cases by 106%, which missed. The worst are its only two of transition metals: Ti(NMe2)4 with NH3 is ten million times too slow, for no known reason, and Fe(CO)4 with H2, which changes spin, 20,000 times too fast. Its 20 activation energies are off by 7 kJ/mol (42%), which missed. In that order CCSD(T), which lacks that Ti case, is off by 6%, 16%, elevenfold, eightfold and 21%. Four more cases have no calculated rate. Nearly all the rates are of silanes and germanes, and none is of Mo, W, Ru, Rh or Ir, nor of an exchange between centres, a silylation, an addition to an oxo or a transfer of O."], "members": [{"member": "Al(CH3)2Cl + SiCl2 → Al(SiCl2CH3)(CH3)Cl", "note": "Its own record has doubts.", "ωB97M-V": -135.7, "PW6B95-D3(BJ)": -147.5, "PBE0-D3(BJ)": -165.9, "r²SCAN-D4": -161.7}, {"member": "Al(CH3)3 + SiCl2 → Al(SiCl2CH3)(CH3)2", "note": "Its own record has doubts.", "ωB97M-V": -142.1, "PW6B95-D3(BJ)": -153.3, "PBE0-D3(BJ)": -171.8, "r²SCAN-D4": -167.6}, {"member": "Al(CH3CH(CH3)O)(CH3)2 + SiCl2 → Al(CH3CH(CH3)O)(SiCl2CH3)(CH3)", "note": "Its own record has doubts.", "ωB97M-V": -142.8, "PW6B95-D3(BJ)": -155.1, "PBE0-D3(BJ)": -172.0, "r²SCAN-D4": -167.7}, {"member": "AlH(CH3)2 + SiCl2 → AlH(SiCl2CH3)(CH3)", "note": "Its own record has doubts.", "ωB97M-V": -139.3, "PW6B95-D3(BJ)": -150.4, "PBE0-D3(BJ)": -168.9, "r²SCAN-D4": -165.1}, {"member": "B(CH3)3 + SiCl2 → CH3B(CH3)SiCl2CH3", "ωB97M-V": -124.9, "PW6B95-D3(BJ)": -129.9, "PBE0-D3(BJ)": -147.4, "r²SCAN-D4": -148.0}, {"member": "Ga(CH3)3 + SiCl2 → Ga(SiCl2CH3)(CH3)2", "note": "Its own record has doubts.", "ωB97M-V": -168.4, "PW6B95-D3(BJ)": -176.0, "PBE0-D3(BJ)": -192.8, "r²SCAN-D4": -192.3}, {"member": "In(CH3)3 + SiCl2 → In(SiCl2CH3)(CH3)2", "ωB97M-V": -190.6, "PW6B95-D3(BJ)": -198.3, "PBE0-D3(BJ)": -214.5, "r²SCAN-D4": -213.8}, {"member": "Nb(CH3)3Cl2 + SiCl2 → Nb(SiCl2CH3)(CH3)2Cl2", "note": "Its own record has doubts.", "ωB97M-V": -169.1, "PW6B95-D3(BJ)": -179.9, "PBE0-D3(BJ)": -192.8, "r²SCAN-D4": -187.7}, {"member": "Pt(CH3)2(CO)2 + SiCl2 → Pt(SiCl2CH3)(CH3)(CO)2", "note": "Its own record has doubts.", "ωB97M-V": -246.5, "PW6B95-D3(BJ)": -245.7, "PBE0-D3(BJ)": -257.6, "r²SCAN-D4": -253.0}, {"member": "Pt(CH3)2(cod) + SiCl2 → Pt(SiCl2CH3)(CH3)(cod) (cod is 1,5-cyclooctadiene, C8H12)", "note": "Its own record has doubts.", "ωB97M-V": -269.2, "PW6B95-D3(BJ)": -271.9, "PBE0-D3(BJ)": -282.2, "r²SCAN-D4": -278.9}, {"member": "Pt(CH3)3Cp + SiCl2 → Pt(SiCl2CH3)(CH3)2Cp (Cp is cyclopentadienyl, C5H5)", "ωB97M-V": -294.8, "PW6B95-D3(BJ)": -294.9, "PBE0-D3(BJ)": -309.1, "r²SCAN-D4": -306.4}, {"member": "Pt(MeCp)(CH3)3 + SiCl2 → Pt(SiCl2CH3)(MeCp)(CH3)2 (MeCp is methylcyclopentadienyl, C6H7)", "note": "Its own record has doubts.", "ωB97M-V": -294.7, "PW6B95-D3(BJ)": -294.8, "PBE0-D3(BJ)": -309.4, "r²SCAN-D4": -306.0}, {"member": "Ru(CH3)Cp(CO)2 + SiCl2 → Ru(SiCl2CH3)Cp(CO)2 (Cp is cyclopentadienyl, C5H5)", "ωB97M-V": -303.4, "PW6B95-D3(BJ)": -303.6, "PBE0-D3(BJ)": -320.3, "r²SCAN-D4": -315.8}, {"member": "Si(CH3)3(N(CH3)2) + SiCl2 → CH3N(CH3)Si(CH3)2SiCl2CH3", "note": "Its own record has doubts.", "ωB97M-V": -143.5, "PW6B95-D3(BJ)": -155.2, "PBE0-D3(BJ)": -172.8, "r²SCAN-D4": -169.6}, {"member": "Si(CH3)4 + SiCl2 → CH3Si(CH3)2SiCl2CH3", "note": "Its own record has doubts.", "ωB97M-V": -142.4, "PW6B95-D3(BJ)": -152.6, "PBE0-D3(BJ)": -171.4, "r²SCAN-D4": -167.9}, {"member": "SiCl(CH3)3 + SiCl2 → CH3SiCl(CH3)SiCl2CH3", "note": "Its own record has doubts.", "ωB97M-V": -133.5, "PW6B95-D3(BJ)": -144.1, "PBE0-D3(BJ)": -162.6, "r²SCAN-D4": -159.5}, {"member": "SiH(CH3)3 + SiCl2 → CH3SiH(CH3)SiCl2CH3", "note": "Its own record has doubts.", "ωB97M-V": -142.1, "PW6B95-D3(BJ)": -151.8, "PBE0-D3(BJ)": -170.6, "r²SCAN-D4": -168.0}, {"member": "Sn(CH3)4 + SiCl2 → Sn(SiCl2CH3)(CH3)3", "note": "Its own record has doubts.", "ωB97M-V": -184.5, "PW6B95-D3(BJ)": -192.3, "PBE0-D3(BJ)": -209.5, "r²SCAN-D4": -208.0}, {"member": "Ta(CH3)3Cl2 + SiCl2 → Ta(SiCl2CH3)(CH3)2Cl2", "ωB97M-V": -157.9, "PW6B95-D3(BJ)": -170.0, "PBE0-D3(BJ)": -180.7, "r²SCAN-D4": -176.9}, {"member": "Ti(CH3)2Cp2 + SiCl2 → Ti(SiCl2CH3)(CH3)Cp2 (Cp is cyclopentadienyl, C5H5)", "note": "Its own record has doubts.", "ωB97M-V": -236.8, "PW6B95-D3(BJ)": -245.7, "PBE0-D3(BJ)": -258.2, "r²SCAN-D4": -242.5}, {"member": "Ti(CH3)Cl3 + SiCl2 → Ti(SiCl2CH3)Cl3", "note": "Its own record has doubts.", "ωB97M-V": -147.7, "PW6B95-D3(BJ)": -153.6, "PBE0-D3(BJ)": -167.1, "r²SCAN-D4": -159.7}, {"member": "W(CH3)6 + SiCl2 → W(SiCl2CH3)(CH3)5", "note": "Its own record has doubts.", "ωB97M-V": -219.5, "PW6B95-D3(BJ)": -230.2, "PBE0-D3(BJ)": -244.0, "r²SCAN-D4": -234.7}, {"member": "Zn(CH3)2 + SiCl2 → Zn(SiCl2CH3)(CH3)", "ωB97M-V": -177.0, "PW6B95-D3(BJ)": -183.4, "PBE0-D3(BJ)": -199.2, "r²SCAN-D4": -197.6}], "agreement": {"margin": 4.0, "all methods": {"on_each_member's_sign": {"agree": 23, "disagree": 0}, "on_each_pair's_order": {"agree": 224, "disagree": 6, "too_close_to_tell": 23}}, "PW6B95-D3(BJ) against ωB97M-V": {"on_each_member's_sign": {"agree": 23, "disagree": 0}, "on_each_pair's_order": {"agree": 227, "disagree": 0, "too_close_to_tell": 26}, "mean_difference": -7.56, "mean_absolute_difference_as_percent_of_the_mean_size": 4.1, "mean_absolute_difference_in_changes_between_members_as_percent_of_their_mean_size": 7.6}, "PBE0-D3(BJ) against ωB97M-V": {"on_each_member's_sign": {"agree": 23, "disagree": 0}, "on_each_pair's_order": {"agree": 226, "disagree": 4, "too_close_to_tell": 23}, "mean_difference": -23.2, "mean_absolute_difference_as_percent_of_the_mean_size": 12.4, "mean_absolute_difference_in_changes_between_members_as_percent_of_their_mean_size": 10.5}, "r²SCAN-D4 against ωB97M-V": {"on_each_member's_sign": {"agree": 23, "disagree": 0}, "on_each_pair's_order": {"agree": 227, "disagree": 6, "too_close_to_tell": 20}, "mean_difference": -19.2, "mean_absolute_difference_as_percent_of_the_mean_size": 10.3, "mean_absolute_difference_in_changes_between_members_as_percent_of_their_mean_size": 12.3}}}, {"quantity": "the enthalpy of the fastest path's highest saddle over the free reactants at 298 K, in kJ/mol", "methods_and_checks": ["Single points in def2-TZVPD in PySCF, on ωB97X-D3(BJ) structures (or in a few cases ωB97X-V's) that the learned potential OrbMol-v2 proposed, with harmonic thermal terms. Each is one reaction of free molecules in the gas, which was listed by rule, and the pair may react faster in another way. Against measurements on small molecules, ωB97M-V missed three of our five marks. Its reaction enthalpies are off by 7 kJ/mol on average (8%) in 27 cases with no transition metal, which passed, and by 20 (24%) in 14 with one, which missed. Its 16 rates of abstraction are off threefold on average, which passed. Its 12 other rates are off twentyfold, and their changes between like cases by 106%, which missed. The worst are its only two of transition metals: Ti(NMe2)4 with NH3 is ten million times too slow, for no known reason, and Fe(CO)4 with H2, which changes spin, 20,000 times too fast. Its 20 activation energies are off by 7 kJ/mol (42%), which missed. In that order CCSD(T), which lacks that Ti case, is off by 6%, 16%, elevenfold, eightfold and 21%. Four more cases have no calculated rate. Nearly all the rates are of silanes and germanes, and none is of Mo, W, Ru, Rh or Ir, nor of an exchange between centres, a silylation, an addition to an oxo or a transfer of O."], "members": [{"member": "Nb(CH3)3Cl2 + SiCl2 → Nb(SiCl2CH3)(CH3)2Cl2", "note": "Its own record has doubts.", "ωB97M-V": 9.9, "PW6B95-D3(BJ)": 6.4, "PBE0-D3(BJ)": 7.6, "r²SCAN-D4": 15.2}, {"member": "Pt(CH3)2(CO)2 + SiCl2 → Pt(SiCl2CH3)(CH3)(CO)2", "note": "Its own record has doubts.", "ωB97M-V": -6.3, "PW6B95-D3(BJ)": -17.6, "PBE0-D3(BJ)": -31.3, "r²SCAN-D4": -36.2}, {"member": "Pt(CH3)2(cod) + SiCl2 → Pt(SiCl2CH3)(CH3)(cod) (cod is 1,5-cyclooctadiene, C8H12)", "note": "Its own record has doubts.", "ωB97M-V": -44.7, "PW6B95-D3(BJ)": -55.7, "PBE0-D3(BJ)": -69.6, "r²SCAN-D4": -69.4}, {"member": "Pt(MeCp)(CH3)3 + SiCl2 → Pt(SiCl2CH3)(MeCp)(CH3)2 (MeCp is methylcyclopentadienyl, C6H7)", "note": "Its own record has doubts.", "ωB97M-V": 103.5, "PBE0-D3(BJ)": 72.8, "r²SCAN-D4": 64.6}, {"member": "Si(CH3)3(N(CH3)2) + SiCl2 → CH3N(CH3)Si(CH3)2SiCl2CH3", "note": "Its own record has doubts.", "ωB97M-V": 87.0, "PW6B95-D3(BJ)": 72.2, "PBE0-D3(BJ)": 62.8, "r²SCAN-D4": 63.1}, {"member": "Si(CH3)4 + SiCl2 → CH3Si(CH3)2SiCl2CH3", "note": "Its own record has doubts.", "ωB97M-V": 110.3, "PW6B95-D3(BJ)": 96.2, "PBE0-D3(BJ)": 84.7, "r²SCAN-D4": 84.8}, {"member": "SiCl(CH3)3 + SiCl2 → CH3SiCl(CH3)SiCl2CH3", "note": "Its own record has doubts.", "ωB97M-V": 113.1, "PW6B95-D3(BJ)": 96.9, "PBE0-D3(BJ)": 84.3, "r²SCAN-D4": 85.0}, {"member": "SiH(CH3)3 + SiCl2 → CH3SiH(CH3)SiCl2CH3", "note": "Its own record has doubts.", "ωB97M-V": 105.9, "PW6B95-D3(BJ)": 91.1, "PBE0-D3(BJ)": 78.4, "r²SCAN-D4": 78.5}, {"member": "Sn(CH3)4 + SiCl2 → Sn(SiCl2CH3)(CH3)3", "note": "Its own record has doubts.", "ωB97M-V": 52.3, "PW6B95-D3(BJ)": 39.5, "PBE0-D3(BJ)": 30.5, "r²SCAN-D4": 27.9}, {"member": "Ti(CH3)2Cp2 + SiCl2 → Ti(SiCl2CH3)(CH3)Cp2 (Cp is cyclopentadienyl, C5H5)", "note": "Its own record has doubts.", "ωB97M-V": -13.9, "PW6B95-D3(BJ)": -22.0, "PBE0-D3(BJ)": -19.4, "r²SCAN-D4": -12.2}, {"member": "Ti(CH3)Cl3 + SiCl2 → Ti(SiCl2CH3)Cl3", "note": "Its own record has doubts.", "ωB97M-V": 2.7, "PW6B95-D3(BJ)": -4.1, "PBE0-D3(BJ)": -4.5, "r²SCAN-D4": 0.1}, {"member": "W(CH3)6 + SiCl2 → W(SiCl2CH3)(CH3)5", "note": "Its own record has doubts.", "ωB97M-V": -8.2, "PW6B95-D3(BJ)": -16.1, "PBE0-D3(BJ)": -15.4, "r²SCAN-D4": -9.9}], "agreement": {"margin": 4.0, "all methods": {"on_each_member's_sign": {"agree": 11, "disagree": 0, "too_close_to_tell": 1}, "on_each_pair's_order": {"agree": 60, "disagree": 1, "too_close_to_tell": 5}}, "PBE0-D3(BJ) against ωB97M-V": {"on_each_member's_sign": {"agree": 11, "disagree": 0, "too_close_to_tell": 1}, "on_each_pair's_order": {"agree": 61, "disagree": 1, "too_close_to_tell": 4}, "mean_difference": -19.2, "mean_absolute_difference_as_percent_of_the_mean_size": 35.1, "mean_absolute_difference_in_changes_between_members_as_percent_of_their_mean_size": 17.0}, "r²SCAN-D4 against ωB97M-V": {"on_each_member's_sign": {"agree": 11, "disagree": 0, "too_close_to_tell": 1}, "on_each_pair's_order": {"agree": 60, "disagree": 1, "too_close_to_tell": 5}, "mean_difference": -18.3, "mean_absolute_difference_as_percent_of_the_mean_size": 35.6, "mean_absolute_difference_in_changes_between_members_as_percent_of_their_mean_size": 24.1}, "PW6B95-D3(BJ) against ωB97M-V": {"on_each_member's_sign": {"agree": 10, "disagree": 0, "too_close_to_tell": 1}, "on_each_pair's_order": {"agree": 53, "disagree": 0, "too_close_to_tell": 2}, "mean_difference": -11.0, "mean_absolute_difference_as_percent_of_the_mean_size": 21.9, "mean_absolute_difference_in_changes_between_members_as_percent_of_their_mean_size": 7.0}}}]}